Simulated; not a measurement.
{"capacitor": "A film of wurtzite AlN (0001), 8 cation planes thick, at the polar bulk's lattice, between B-ended TiB₂(0001) electrodes", "model": "It's a periodic stack at 0 K, which starts as one domain with abrupt, coherent interfaces, though the search may move their outermost anions. One slab of the electrode joins the film's top to the next image's bottom, which shorts the capacitor. The cell's area is 8.3 Å², each plane has 1 of the film's cations, and the electrodes are strained onto it. Unless a change is named, the film starts stoichiometric, in whole bilayers. Polarisation is counted from the flat, layered form's, so it points to the metal-polar face.", "method": "Plane-wave PAW DFT in VASP 6.6.1 at 520 eV, with 16 irreducible k-points, Gaussian smearing of 0.15 eV and no spin. For each face the learned potential PET-MAD proposed structures, from a basin-hopping search of the registry and the outermost atoms' places, at one orientation of the electrode. The whole stack's atoms and its third cell vector were then relaxed in r²SCAN+rVV10, with PET-MAD proposing the steps. Every other method is a single point on that structure. A barrier is the distance from the Fermi level to the film's band edge, extrapolated to its outermost cations along the straight line of the electrostatic potential at its middle's atoms, whose slope is the field. In a polar (001) fluorite that line is fitted with a tail from each face, which falls to 31% a plane, so its field is the one that the middle would have without the faces' distortions. r²SCAN+rVV10's edges are those of a crystal that repeats the film's middle, on a Γ-centred mesh and without spin–orbit coupling. Each other method's edges are those, moved by its difference from r²SCAN+rVV10 in the bulk. r²SCAN+rVV10, PBEsol, LDA and RPBE, whose gaps are too small, are each self-consistent in the whole stack, as is TASK, whose gap is wider. The values with HSE06's edges keep r²SCAN+rVV10's potential and Fermi level in the stack. Here HSE06 is also self-consistent in the whole stack, electrode included, on a coarser mesh of 6 irreducible k-points. Its difference from r²SCAN+rVV10 on that mesh is added to r²SCAN+rVV10's values on the usual one. A hybrid isn't reliable in metals, so neither HSE06 value is a reference for the other. As a second code, Quantum ESPRESSO 7.5 repeats PBEsol on the same structure and k-points, with PseudoDojo's norm-conserving pseudopotentials at 84 Ry.", "known_errors": "These ideal interfaces miss our marks against measured ones, which are rough, oxidised and full of defects. Our 52 barriers with HSE06's edges are a mean of 0.6 eV (28%) off, counting three that we couldn't calculate as wholly wrong, and their changes between electrodes 0.47 eV (94%), with 71% of signs right. In GaN the Fermi level always came out too near the valence band, by up to 1.2 eV. In our own tests, HSE06 in the whole stack differed from its edges alone by a mean of 0.15 eV, and by up to 0.7 (25%). An electrode twice as thick moved two stacks' barriers by up to 0.07 eV (3%), and Quantum ESPRESSO matched VASP's PBEsol barriers to a mean of 0.01 eV (under 1%). Faces of nearly the same energy can have very different barriers, and the search can miss a lower one. Between HfO₂, Hf₀.₅Zr₀.₅O₂ and ZrO₂ on one electrode, beyond the usual shift between those films, 30% of the barriers differed by over 0.25 eV (14% of their mean), and the worst by 2.5 eV, which can reverse the change on switching. So such a difference may come from the face that was found, and not from the film or electrode.", "numerical_checks": "The relaxation took 3 DFT points, and left a largest force of 0.025 eV/Å. A single point with spin ended with no moment over 0.05 µB. A finer k-mesh moves PBEsol's barriers by up to 0.069 eV (1.6% of its gap), and the voltage across the film from 1.186 to 1.221 V (by 3%).", "the_film's_bulk": {"lattice": "stress-free", "atoms_in_its_cell": 4, "that_cell's_r²SCAN+rVV10_edges_A": [3.101, 3.101, 4.968], "angles_deg": [90.0, 90.0, 120.0], "gaps_eV": {"r²SCAN+rVV10": 4.93, "PBEsol": 4.22, "LDA": 4.32, "RPBE": 4.34, "TASK": 6.01, "HSE06": 5.67}, "the_polar_phase's_r²SCAN+rVV10_polarisation_across_the_film_uC_per_cm2": 135.2, "its_PBEsol_optical_permittivity": 4.7}, "the_electrodes": {"crystal": "AlB₂-type TiB₂", "face": "B-ended TiB₂(0001)", "r²SCAN+rVV10_bulk_a_b_c_A": [3.023, 3.023, 3.215], "principal_strains_to_fit_the_film_percent": [2.6, 2.6], "atomic_planes": 7, "atoms_in_its_first_plane": {"B": 2}}, "outcome_polarised_upwards": "It stays polar, with 102% of the bulk's polarisation across its middle.", "barriers_at_the_bottom_and_top_eV": {"HSE06's edges on r²SCAN+rVV10's line-up": {"for_electrons": [2.14, 3.36], "for_holes": [3.56, 2.34]}, "r²SCAN+rVV10": {"for_electrons": [2.04, 3.27], "for_holes": [2.92, 1.69]}, "PBEsol": {"for_electrons": [1.62, 2.81], "for_holes": [2.63, 1.44]}, "LDA": {"for_electrons": [1.74, 2.9], "for_holes": [2.61, 1.46]}, "RPBE": {"for_electrons": [1.71, 2.9], "for_holes": [2.66, 1.47]}, "TASK": {"for_electrons": [2.78, 4.12], "for_holes": [3.26, 1.92]}, "HSE06 in the whole stack": {"for_electrons": [2.3, 3.43], "for_holes": [3.4, 2.27]}, "PBEsol in Quantum ESPRESSO": {"for_electrons": [1.61, 2.8], "for_holes": [2.62, 1.43]}}, "upward_field_in_the_film_MV_per_cm": {"r²SCAN+rVV10": 7.0, "PBEsol": 6.8, "LDA": 6.6, "RPBE": 6.8, "TASK": 7.7, "HSE06 in the whole stack": 6.5, "PBEsol in Quantum ESPRESSO": 6.8}, "barriers_on_the_coarser_mesh_eV": {"r²SCAN+rVV10": {"for_electrons": [1.95, 3.18], "for_holes": [3.01, 1.78]}, "HSE06": {"for_electrons": [2.2, 3.35], "for_holes": [3.5, 2.35]}}, "run_times": ["search for an interface's structure with the learned potential PET-MAD, 2 runs (19 atoms): 87 to 89 s each on 32 vCPUs (AMD EPYC, Intel Xeon).", "first relaxation of a capacitor with the learned potential PET-MAD (27 atoms): 13 s on 8 vCPUs (Intel Xeon).", "PBEsol single points of a capacitor, and of a crystal that repeats its film's middle, in Quantum ESPRESSO (27 atoms): 109 s on 32 vCPUs (AMD EPYC)."]}